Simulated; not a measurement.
{"material": "Fm-3m LaS(100) on Fm-3m PbSe(100)", "family": "metals on semiconductors and insulators", "design": {"substrate": "PbSe", "film": "LaS", "fit": 1}, "method": "One abrupt interface between two stoichiometric slabs in vacuum, at 0 K, with the film strained to the substrate. Indices are on the axes of each space group's standard setting. Each crystal was relaxed beforehand in r²SCAN+rVV10 in VASP. The learned potential PET-MAD ranked its faces and endings, and with D3 chose the arrangement, and but for magnetic metals and some other magnets set the film's thinning and inner displacements and each slab's far face, which DFT holds as they are. r²SCAN+rVV10 in our DFT code (PAW, 480 eV, dipole correction) relaxed up to 6 Å on each side of the interface, and the same atoms of each slab alone, for up to three pairs of endings. The values are those of the pair with the highest work of separation less the cost of its two cuts, which is the potential's less what the bare slabs gain in DFT. Band edges are those of the unstrained bulk crystals in HSE06, plus any spin–orbit shift, lined up by the atoms' potentials in each slab's middle, and followed to the interface along any field there. The spin–orbit shifts of PbSe are HSE06's own, on that build. They're how far the whole zone's edges move, against the mean potential, when the coupling is turned on.", "check_against_measurements": {"summary": "The barriers were compared with published measurements on 249 pairs, whatever face was measured and with a pair's two barriers related by its measured gap, and were 0.45 eV off for electrons and 0.53 for holes (root mean square), with the largest misses on wide gaps. Their differences between two substrates under one metal beat predicting none, though for electrons only narrowly without the gaps of over 5 eV, but those between two metals on one substrate didn't: they were 0.44 eV off against 0.38, though 70% of those measured at 0.2 eV or more had the right sign. The works were compared with those of 62 pairs, mostly from liquid drops on ceramics or glass and then raised by 28% (the median by which the solid metals' calculated surface energies exceed their liquids' measured surface tensions), and were 0.76 J/m² too high on average, most of all on nitrides, SiC and diamond, and their differences were worse than predicting none (1.04 against 0.54 J/m²). The dipole is unchecked. Where two metals' barriers were calculated to differ by 0.65 eV or more, the measured difference was typically a third of that, so a ranking of metals is the calculation's, and may not hold in real contacts. The 25 electron barriers that were calculated at 0.6 eV or less, with 1.5 eV or more for holes, were 0.5 eV too low on average. About a fifth of the library was added after this comparison: most of its magnets, ordered alloys and semimetals, every crystal of over 24 atoms, and those with Pr, Nd or a noble gas. Eleven electron barriers with those metals, seven of them Cr's, were then 0.77 eV off, or 0.43 without Cr on BN, which was 2.2 eV too low. Three more were stopped unfinished.", "properties": {"electron barrier": {"bar": "missed, with an error in a change of substrate of 0.63 eV, against a bar of 0.40 and 1.31 for predicting no change", "least_change_taken_as_resolved": "0.65 eV"}, "hole barrier": {"bar": "missed, with an error in a change of substrate of 0.80 eV, against a bar of 0.40 and 1.71 for predicting no change", "least_change_taken_as_resolved": "0.8 eV"}}, "failed": {"a barrier's change between two metals on one substrate": "an error of 0.44 eV, against a bar of 0.40 and 0.38 for predicting no change", "work of separation": "an error in a change of 1.04 J/m², against a bar of 0.45 and 0.54 for predicting no change"}}, "known_limit": "Against measurements of liquid metals on crystals with a gap, this method's works of separation did worse than predicting no change. They are those of ideal, clean faces, and can be many times the measured ones, above all on diamond, SiC and nitrides. Our DFT code often warns that a k-mesh, which is shifted off Γ, lacks the crystal's symmetry. For 107 bulk crystals with that warning, the HSE06 gaps were within 0.1 eV of VASP's. Its effect on the slabs is untested.", "warnings": ["Nothing tests how far the two crystals would react in time, or whether this interface could be grown. Other faces, endings or oxygen contents can give very different values."], "caution": "Some of these results are doubtful; see the notes after them.", "substrate": {"formula": "PbSe", "space_group": "Fm-3m", "lattice_lengths_A": [6.145, 6.145, 6.145], "face": "(100)", "cells_in_the_ending": 1, "outer_planes_before_relaxing": "PbSe, PbSe at 3.1 Å", "on_the_relaxed_bare_face": "each element's outermost atom lies at a depth of 0.0 Å for Se and 0.0 Å for Pb", "hse06_gap_eV": 0.15, "r2scan_rvv10_gap_without_spin_orbit_coupling_eV": 0.57, "spin_orbit_coupling_included": true, "bare_ionisation_energy_eV": 4.46, "bare_electron_affinity_eV": 4.3}, "film": {"formula": "LaS", "space_group": "Fm-3m", "lattice_lengths_A": [5.866, 5.866, 5.866], "face": "(100)", "cells_in_the_ending": 1, "outer_planes_before_relaxing": "LaS, LaS at 2.9 Å", "on_the_relaxed_bare_face": "each element's outermost atom lies at a depth of 0.0 Å for S and 0.2 Å for La", "note": "The lattice lengths are the unstrained crystal's, and the bare levels the strained film's.", "bare_work_function_eV": 2.02}, "fit": "1 cell of LaS(100) on 1 of PbSe(100), with [01-1] along [011], in 18.9 Å² and 24 atoms; the film is strained by +4.8% and +4.8% in the plane and −1.8% along its normal", "values": {"electron_barrier_eV": null, "hole_barrier_eV": null, "work_of_separation_J_per_m2": 1.11, "shortest_distance_across_A": 3.06, "interface_dipole_eV": null}, "standard_errors": {"electron_barrier_eV": null, "hole_barrier_eV": null, "interface_dipole_eV": null}, "definitions": {"electron_barrier_eV": "The substrate's conduction edge less the Fermi level.", "hole_barrier_eV": "The Fermi level less the substrate's valence edge.", "work_of_separation_J_per_m2": "The energy to part the interface into two relaxed slabs, with the film still strained.", "shortest_distance_across_A": "The shortest distance between an atom of the substrate and one of the film.", "interface_dipole_eV": "How far joining raises the film's levels against the substrate's, from where a common vacuum level puts them.", "standard_errors": "Rough allowances for tied endings, a field in a slab, charge in r²SCAN's bands or a semimetal's gap on the k-mesh. They aren't statistical, and leave out the method's own error."}, "search": ["the learned potential PET-MAD, with D3's dispersion, relaxed 32 placings, and has a work of separation of 1.15 J/m² for this one", "PbSe ends, before relaxing and in one cell of its face, in PbSe, PbSe at 3.1 Å", "LaS ends, before relaxing and in one cell of its face, in LaS, LaS at 2.9 Å"], "other_endings": [], "bonding": "shortest distance across 3.06 Å (La–Se, the film's atom first); contacts within 1.17 times their covalent radii and 0.7 Å of both atoms' shortest: La–Se 5.3 per nm² at 3.06 Å", "structure": {"cell_A": [[4.345, 0.0, 0.0], [0.0, 4.345, 0.0], [0.0, 0.0, 48.0]], "symbols": "Pb Se Pb Se Pb Se Pb Se Pb Se Pb Se Pb Se Pb Se La S La S La S La S", "substrate_atoms": 16, "positions_from_the_learned_potential_A": [[2.17, 2.17, 7.36], [4.34, 4.34, 7.34], [4.34, 4.34, 10.24], [2.17, 2.17, 10.25], [2.17, 2.17, 13.45], [0.0, 0.0, 13.45], [0.0, 0.0, 16.52], [2.17, 2.17, 16.52], [2.17, 2.17, 19.59], [0.0, 0.0, 19.59], [0.0, 0.0, 22.67], [2.17, 2.17, 22.67], [2.16, 2.15, 25.65], [4.34, 4.32, 25.8], [4.34, 4.32, 28.79], [2.16, 2.13, 28.88], [4.33, 4.3, 40.42], [2.16, 2.12, 40.66], [2.16, 2.13, 37.69], [4.33, 4.3, 37.68], [4.34, 4.3, 34.82], [2.16, 2.12, 34.78], [2.15, 2.12, 31.91], [4.33, 4.29, 31.89]], "relaxed_positions_A": [[2.17, 2.17, 7.36], [4.34, 4.34, 7.34], [4.34, 4.34, 10.24], [2.17, 2.17, 10.25], [2.17, 2.17, 13.45], [0.0, 0.0, 13.45], [0.0, 0.0, 16.52], [2.17, 2.17, 16.52], [2.17, 2.17, 19.59], [0.0, 0.0, 19.59], [0.0, 0.0, 22.67], [2.17, 2.17, 22.67], [2.17, 2.16, 25.67], [4.34, 4.33, 25.78], [4.34, 4.32, 28.74], [2.17, 2.14, 28.89], [4.34, 4.3, 40.44], [2.17, 2.13, 40.68], [2.17, 2.13, 37.71], [4.34, 4.3, 37.69], [4.34, 4.3, 34.84], [2.17, 2.13, 34.79], [2.16, 2.13, 31.94], [4.34, 4.3, 31.87]], "largest_force_eV_per_A": 0.037}, "notes_on_the_results": {"warnings": ["Spin–orbit coupling may close or invert PbSe's gap, so its edges may be out by a few tenths of an eV.", "The Fermi level has reached r²SCAN's own conduction band, whose carriers hold it back, so the barriers are less sure. The edges are read just behind the relaxed atoms.", "The comparison with measurements had no search of the whole zone, and took every spin–orbit shift from r²SCAN, so it doesn't test how the edges of PbSe are found here."], "why_null": "Values of electron_barrier_eV, hole_barrier_eV and interface_dipole_eV that aren't known to be sound are left out."}, "run_times": ["structure search with the learned potential PET-MAD and D3 (24 atoms): 79 s on 16 vCPUs (Intel Xeon).", "r²SCAN+rVV10 potentials and edges of a bulk crystal in our DFT code (2 atoms): 4 s on 16 vCPUs (AMD EPYC).", "HSE06 band edges of a bulk crystal in our DFT code (2 atoms): 6 s on 16 vCPUs (AMD EPYC).", "r²SCAN+rVV10 relaxation of a slab in our DFT code, 3 runs (8 to 24 atoms): 22 to 117 s each on 16 vCPUs (AMD EPYC, Intel Xeon).", "r²SCAN+rVV10 single point of a slab in our DFT code, 3 runs (8 to 24 atoms): 10 to 69 s each on 16 vCPUs (AMD EPYC, Intel Xeon).", "HSE06 band edges of PbSe, at listed points and over the zone, in our DFT code (2 atoms): 9 s on 16 vCPUs (Intel Xeon).", "HSE06 band edges of PbSe over the zone, without and with spin–orbit coupling, each started from r²SCAN, in our DFT code (2 atoms): 41 s on 16 vCPUs (Intel Xeon)."]}